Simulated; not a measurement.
{"material": "R-3m AgScO₂(0001) on Pnma LaRhO₃(110)", "family": "junctions of semiconductors and insulators", "design": {"substrate": "LaRhO3", "film": "AgScO2", "fit": 1}, "method": "One abrupt interface between two stoichiometric slabs in vacuum, at 0 K, with the film strained to the substrate. Indices are on the axes of each space group's standard setting. Each crystal was relaxed beforehand in r²SCAN+rVV10 in VASP. The learned potential PET-MAD ranked its faces and endings, and with D3 chose the arrangement, and but for magnetic metals and some other magnets set the film's thinning and inner displacements and each slab's far face, which DFT holds as they are. r²SCAN+rVV10 in our DFT code (PAW, 480 eV, dipole correction) relaxed up to 6 Å on each side of the interface, and the same atoms of each slab alone, for up to three pairs of endings. The values are those of the pair with the highest work of separation less the cost of its two cuts, which is the potential's less what the bare slabs gain in DFT. Band edges are those of the unstrained bulk crystals in HSE06, plus any spin–orbit shift from r²SCAN in VASP, lined up by the atoms' potentials in each slab's middle, and followed to the interface along any field there.", "check_against_measurements": {"summary": "The valence offsets were compared with published measurements on 103 pairs, whatever face was measured, and the conduction offsets on 40, many of them derived from measured gaps. They were 0.91 and 0.93 eV off (root mean square). Half of the valence offsets were within 0.38 eV, but 19 missed by over 1 eV, and the worst by 3.9 eV. Sorted afterwards, those with a face that is said to be made neutral by a partly filled plane, or with a warning of a field, did no better than predicting no change, and those with a gap of over 6 eV were about 1.2 eV off. The work and the dipole are unchecked. About a fifth of the library was added after this comparison: most of its magnets, ordered alloys and semimetals, every crystal of over 24 atoms, and those with Pr, Nd or a noble gas.", "properties": {"valence offset": {"bar": "missed, with a mean error in a change of 0.92 eV, against a bar of 0.35 and 1.76 for predicting no change", "least_change_taken_as_resolved": "0.95 eV"}, "conduction offset": {"bar": "missed, with a mean error in a change of 0.70 eV, against a bar of 0.35 and 1.42 for predicting no change", "least_change_taken_as_resolved": "0.95 eV"}}}, "known_limit": "Our DFT code often warns that a k-mesh, which is shifted off Γ, lacks the crystal's symmetry. For 107 bulk crystals with that warning, the HSE06 gaps were within 0.1 eV of VASP's. Its effect on the slabs is untested.", "warnings": ["Nothing tests how far the two crystals would react in time, or whether this interface could be grown. Other faces, endings or oxygen contents can give very different values."], "caution": "Some of these results are doubtful; see the notes after them.", "substrate": {"formula": "LaRhO3", "space_group": "Pnma", "lattice_lengths_A": [5.721, 7.881, 5.514], "face": "(110)", "cells_in_the_ending": 1, "outer_planes_before_relaxing": "Rh, LaO at 0.8 Å, O₄ at 1.2 Å, LaO at 1.5 Å (the cut goes through a plane of Rh₂, and leaves it partly filled, with Rh)", "on_the_relaxed_bare_face": "each element's outermost atom lies at a depth of 0.0 Å for Rh, 0.2 Å for O and 0.3 Å for La", "hse06_gap_eV": 2.15, "r2scan_rvv10_gap_without_spin_orbit_coupling_eV": 0.87, "spin_orbit_coupling_included": true, "bare_ionisation_energy_eV": 4.74, "bare_electron_affinity_eV": 2.59}, "film": {"formula": "AgScO2", "space_group": "R-3m", "lattice_lengths_A": [3.199, 3.199, 18.572], "face": "(0001)", "cells_in_the_ending": 2, "outer_planes_before_relaxing": "Ag, O₂ at 2.1 Å", "on_the_relaxed_bare_face": "each element's outermost atom lies at a depth of 0.0 Å for Ag, 1.4 Å for O and 2.4 Å for Sc", "note": "The lattice lengths are the unstrained crystal's, and the bare levels the strained film's.", "hse06_gap_eV": 3.52, "r2scan_rvv10_gap_without_spin_orbit_coupling_eV": 2.52, "spin_orbit_coupling_included": true, "bare_ionisation_energy_eV": 4.58, "bare_electron_affinity_eV": 1.06}, "fit": "6 cells of AgScO₂(0001) on 1 of LaRhO₃(110), with [1-100] along [001], in 53.7 Å² and 172 atoms; the film is strained by +1.5% and −0.5% in the plane and −0.1% along its normal", "values": {"valence_offset_eV": -1.47, "conduction_offset_eV": -0.09, "work_of_separation_J_per_m2": 2.09, "shortest_distance_across_A": 2.14, "interface_dipole_eV": -1.62, "alignment": "between types I and II, as the two conduction edges are nearly level"}, "standard_errors": {"valence_offset_eV": 0.07, "conduction_offset_eV": 0.07, "interface_dipole_eV": 0.07}, "definitions": {"valence_offset_eV": "The film's valence edge less the substrate's.", "conduction_offset_eV": "The film's conduction edge less the substrate's.", "work_of_separation_J_per_m2": "The energy to part the interface into two relaxed slabs, with the film still strained.", "shortest_distance_across_A": "The shortest distance between an atom of the substrate and one of the film.", "interface_dipole_eV": "How far joining raises the film's levels against the substrate's, from where a common vacuum level puts them.", "standard_errors": "Rough allowances for tied endings, a field in a slab, charge in r²SCAN's bands or a semimetal's gap on the k-mesh. They aren't statistical, and leave out the method's own error."}, "search": ["the learned potential PET-MAD, with D3's dispersion, relaxed 32 placings, and has a work of separation of 2.15 J/m² for this one", "LaRhO₃ ends, before relaxing and in one cell of its face, in Rh, LaO at 0.8 Å, O₄ at 1.2 Å, LaO at 1.5 Å (the cut goes through a plane of Rh₂, and leaves it partly filled, with Rh)", "AgScO₂(0001) is made neutral by a partly filled outer plane, and ends, before relaxing and in 2 cells of its face, in Ag, O₂ at 2.1 Å"], "other_endings": [], "bonding": "shortest distance across 2.14 Å (Ag–O, the film's atom first); contacts within 1.17 times their covalent radii and 0.7 Å of both atoms' shortest: Ag–O 11.2 per nm² at 2.14–2.44 Å, O–Rh 5.6 per nm² at 2.26–2.29 Å, Ag–Rh 1.9 per nm² at 2.77 Å, O–La 3.7 per nm² at 2.94–3.11 Å", "structure": {"cell_A": [[5.514, 0.0, 0.0], [0.0, 9.739, 0.0], [0.0, 0.0, 53.76]], "symbols": "Rh O La O O O O La O Rh Rh O La O O O O La O Rh Rh O La O O O O La O Rh Rh O La O O O O La O Rh Rh O La O O O O La O Rh Rh O La O O O O La O Rh Rh O La O O O O La O Rh Rh O La O O O O La O Rh Rh O La O O O O La O Rh Rh O La O O O O La O Rh Ag O O Sc Sc O O Ag Ag O O Sc Sc O O Ag Ag O O Sc Sc O O Ag Ag O O Sc Sc O O Ag Ag O O Sc Sc O O Ag Ag O O Sc Sc O O Ag Ag O O Sc Sc O O Ag Ag O O Sc Sc O O Ag Ag O O Sc Sc O O Ag", "substrate_atoms": 100, "positions_from_the_learned_potential_A": [[0.21, 6.91, 6.83], [1.54, 5.68, 6.83], [5.51, 3.32, 7.22], [0.37, 8.79, 7.0], [1.34, 1.52, 7.42], [4.05, 1.09, 7.44], [3.32, 3.77, 7.48], [2.81, 8.91, 7.62], [4.05, 6.74, 7.72], [2.7, 5.4, 8.43], [0.07, 0.42, 8.45], [1.06, 4.32, 9.11], [2.74, 2.34, 9.31], [2.1, 7.17, 9.41], [1.75, 0.13, 9.64], [4.41, 8.94, 9.67], [5.1, 2.09, 9.62], [5.36, 6.79, 9.9], [3.85, 4.76, 10.07], [0.02, 3.71, 10.78], [2.74, 8.56, 10.78], [1.68, 2.71, 11.47], [0.08, 0.63, 11.65], [0.54, 5.37, 11.83], [1.08, 8.22, 11.93], [3.83, 7.25, 11.93], [3.29, 0.35, 12.04], [2.84, 5.09, 12.21], [4.44, 3.01, 12.39], [2.76, 2.02, 13.09], [0.0, 6.89, 13.09], [1.08, 1.03, 13.79], [2.67, 8.69, 13.96], [2.22, 3.69, 14.14], [1.68, 6.54, 14.25], [4.44, 5.57, 14.25], [4.98, 8.41, 14.35], [5.43, 3.41, 14.53], [3.83, 1.33, 14.71], [0.0, 0.34, 15.4], [2.76, 5.21, 15.4], [1.68, 9.09, 16.1], [0.08, 7.01, 16.28], [0.54, 2.01, 16.45], [1.08, 4.86, 16.56], [3.83, 3.89, 16.56], [3.29, 6.73, 16.67], [2.84, 1.73, 16.84], [4.44, 9.39, 17.02], [2.76, 8.4, 17.72], [0.0, 3.53, 17.72], [1.08, 7.41, 18.42], [2.67, 5.33, 18.59], [2.22, 0.33, 18.77], [1.68, 3.17, 18.87], [4.44, 2.21, 18.88], [4.98, 5.05, 18.98], [5.43, 0.05, 19.16], [3.83, 7.71, 19.34], [0.0, 6.72, 20.03], [2.76, 1.85, 20.03], [1.68, 5.73, 20.73], [0.08, 3.65, 20.91], [0.54, 8.39, 21.08], [1.08, 1.49, 21.19], [3.83, 0.53, 21.19], [3.29, 3.37, 21.3], [2.84, 8.11, 21.47], [4.44, 6.03, 21.65], [2.76, 5.04, 22.35], [0.0, 0.17, 22.35], [1.08, 4.05, 23.05], [2.67, 1.97, 23.22], [2.22, 6.71, 23.4], [1.68, 9.55, 23.5], [4.44, 8.59, 23.51], [4.97, 1.66, 23.65], [5.43, 6.43, 23.79], [3.82, 4.36, 23.97], [0.01, 3.37, 24.66], [2.76, 8.24, 24.64], [1.66, 2.42, 25.3], [0.06, 0.3, 25.66], [0.58, 5.02, 25.67], [1.11, 7.85, 25.82], [3.86, 6.91, 25.82], [3.23, 0.09, 25.86], [2.86, 4.77, 26.15], [4.53, 2.74, 26.32], [2.77, 1.8, 26.9], [0.02, 6.52, 26.96], [1.2, 0.85, 27.67], [2.72, 8.43, 27.78], [2.13, 3.45, 28.14], [1.86, 6.2, 28.11], [4.38, 5.09, 28.16], [5.01, 8.2, 27.86], [5.35, 2.95, 28.57], [3.96, 1.01, 28.3], [2.77, 4.91, 29.47], [1.94, 3.22, 46.93], [3.67, 3.22, 45.47], [0.94, 4.85, 45.55], [5.5, 3.23, 44.54], [2.79, 4.85, 44.42], [1.82, 3.22, 43.46], [4.64, 4.85, 43.47], [4.61, 4.84, 41.41], [1.85, 3.22, 41.41], [4.6, 4.84, 39.34], [1.84, 3.22, 39.34], [0.93, 4.84, 38.31], [3.69, 3.22, 38.31], [2.77, 4.84, 37.29], [0.02, 3.22, 37.29], [0.01, 3.22, 35.22], [2.77, 4.84, 35.22], [5.49, 3.27, 33.11], [2.78, 4.82, 33.12], [1.82, 3.24, 32.14], [4.58, 4.84, 32.07], [3.67, 3.42, 30.85], [1.07, 4.77, 30.91], [2.47, 1.39, 29.78], [1.94, 6.47, 46.93], [3.67, 6.47, 45.47], [0.94, 8.09, 45.55], [5.5, 6.47, 44.54], [2.79, 8.1, 44.42], [1.82, 6.47, 43.46], [4.64, 8.09, 43.47], [4.61, 8.09, 41.41], [1.85, 6.47, 41.41], [4.6, 8.09, 39.34], [1.84, 6.46, 39.34], [0.93, 8.09, 38.31], [3.69, 6.47, 38.31], [2.77, 8.09, 37.29], [0.02, 6.47, 37.29], [0.01, 6.47, 35.22], [2.77, 8.09, 35.22], [5.49, 6.4, 33.1], [2.79, 8.02, 33.17], [1.85, 6.45, 32.14], [4.62, 8.1, 32.17], [3.55, 6.36, 30.96], [0.97, 8.13, 31.24], [0.02, 6.66, 29.68], [1.94, 9.71, 46.93], [3.67, 9.72, 45.47], [0.94, 1.6, 45.55], [5.5, 9.72, 44.54], [2.79, 1.6, 44.42], [1.82, 9.72, 43.46], [4.64, 1.6, 43.47], [4.61, 1.6, 41.41], [1.85, 9.71, 41.41], [4.6, 1.6, 39.34], [1.84, 9.71, 39.34], [0.93, 1.6, 38.31], [3.69, 9.71, 38.31], [2.77, 1.6, 37.29], [0.02, 9.71, 37.29], [0.01, 9.71, 35.22], [2.77, 1.6, 35.22], [0.0, 9.72, 33.18], [2.76, 1.66, 33.13], [1.89, 9.67, 32.25], [4.61, 1.56, 32.2], [3.71, 9.67, 31.24], [0.84, 1.65, 31.14], [0.11, 9.53, 29.54]], "relaxed_positions_A": [[0.21, 6.91, 6.83], [1.54, 5.68, 6.83], [5.51, 3.32, 7.22], [0.37, 8.79, 7.0], [1.34, 1.52, 7.42], [4.05, 1.09, 7.44], [3.32, 3.77, 7.48], [2.81, 8.91, 7.62], [4.05, 6.74, 7.72], [2.7, 5.4, 8.43], [0.07, 0.42, 8.45], [1.06, 4.32, 9.11], [2.74, 2.34, 9.31], [2.1, 7.17, 9.41], [1.75, 0.13, 9.64], [4.41, 8.94, 9.67], [5.1, 2.09, 9.62], [5.36, 6.79, 9.9], [3.85, 4.76, 10.07], [0.02, 3.71, 10.78], [2.74, 8.56, 10.78], [1.68, 2.71, 11.47], [0.08, 0.63, 11.65], [0.54, 5.37, 11.83], [1.08, 8.22, 11.93], [3.83, 7.25, 11.93], [3.29, 0.35, 12.04], [2.84, 5.09, 12.21], [4.44, 3.01, 12.39], [2.76, 2.02, 13.09], [0.0, 6.89, 13.09], [1.08, 1.03, 13.79], [2.67, 8.69, 13.96], [2.22, 3.69, 14.14], [1.68, 6.54, 14.25], [4.44, 5.57, 14.25], [4.98, 8.41, 14.35], [5.43, 3.41, 14.53], [3.83, 1.33, 14.71], [0.0, 0.34, 15.4], [2.76, 5.21, 15.4], [1.68, 9.09, 16.1], [0.08, 7.01, 16.28], [0.54, 2.01, 16.45], [1.08, 4.86, 16.56], [3.83, 3.89, 16.56], [3.29, 6.73, 16.67], [2.84, 1.73, 16.84], [4.44, 9.39, 17.02], [2.76, 8.4, 17.72], [0.0, 3.53, 17.72], [1.08, 7.41, 18.42], [2.67, 5.33, 18.59], [2.22, 0.33, 18.77], [1.68, 3.17, 18.87], [4.44, 2.21, 18.88], [4.98, 5.05, 18.98], [5.43, 0.05, 19.16], [3.83, 7.71, 19.34], [0.0, 6.72, 20.03], [2.76, 1.85, 20.03], [1.68, 5.73, 20.73], [0.08, 3.65, 20.91], [0.54, 8.39, 21.08], [1.08, 1.49, 21.19], [3.83, 0.53, 21.19], [3.29, 3.37, 21.3], [2.84, 8.11, 21.47], [4.44, 6.03, 21.65], [2.76, 5.04, 22.35], [0.0, 0.17, 22.35], [1.08, 4.05, 23.05], [2.67, 1.97, 23.22], [2.22, 6.71, 23.4], [1.68, 9.55, 23.5], [4.44, 8.59, 23.51], [4.98, 1.66, 23.65], [5.43, 6.42, 23.78], [3.83, 4.36, 23.96], [0.01, 3.37, 24.65], [2.75, 8.24, 24.64], [1.67, 2.43, 25.31], [0.06, 0.29, 25.65], [0.57, 5.01, 25.67], [1.1, 7.85, 25.84], [3.85, 6.91, 25.82], [3.22, 0.08, 25.88], [2.84, 4.76, 26.13], [4.52, 2.72, 26.3], [2.76, 1.79, 26.91], [0.0, 6.5, 26.95], [1.18, 0.84, 27.68], [2.72, 8.42, 27.8], [2.14, 3.44, 28.15], [1.84, 6.21, 28.16], [4.37, 5.08, 28.17], [5.01, 8.16, 27.92], [5.35, 2.93, 28.52], [3.95, 0.99, 28.33], [2.76, 4.9, 29.46], [1.94, 3.23, 46.96], [3.67, 3.24, 45.5], [0.94, 4.86, 45.58], [5.5, 3.24, 44.57], [2.79, 4.86, 44.46], [1.83, 3.24, 43.49], [4.64, 4.86, 43.5], [4.61, 4.85, 41.44], [1.85, 3.23, 41.44], [4.6, 4.85, 39.37], [1.85, 3.23, 39.37], [0.93, 4.85, 38.34], [3.69, 3.23, 38.34], [2.78, 4.85, 37.32], [0.02, 3.23, 37.32], [0.01, 3.23, 35.25], [2.77, 4.85, 35.25], [5.5, 3.28, 33.15], [2.79, 4.84, 33.16], [1.84, 3.26, 32.15], [4.6, 4.85, 32.08], [3.69, 3.4, 30.91], [1.06, 4.78, 30.96], [2.46, 1.39, 29.81], [1.94, 6.48, 46.96], [3.67, 6.48, 45.5], [0.94, 8.11, 45.58], [5.5, 6.48, 44.57], [2.79, 8.11, 44.46], [1.83, 6.48, 43.49], [4.64, 8.1, 43.5], [4.61, 8.1, 41.44], [1.85, 6.48, 41.44], [4.6, 8.1, 39.37], [1.85, 6.48, 39.37], [0.93, 8.1, 38.34], [3.69, 6.48, 38.34], [2.78, 8.1, 37.32], [0.02, 6.48, 37.32], [0.01, 6.48, 35.25], [2.77, 8.1, 35.25], [5.5, 6.42, 33.14], [2.79, 8.04, 33.21], [1.85, 6.46, 32.16], [4.62, 8.11, 32.19], [3.56, 6.37, 30.99], [0.98, 8.14, 31.27], [0.01, 6.67, 29.72], [1.94, 9.73, 46.96], [3.67, 9.73, 45.5], [0.94, 1.61, 45.58], [5.5, 9.73, 44.57], [2.79, 1.61, 44.46], [1.83, 9.73, 43.49], [4.64, 1.61, 43.5], [4.61, 1.61, 41.44], [1.85, 9.72, 41.44], [4.6, 1.61, 39.37], [1.85, 9.72, 39.37], [0.93, 1.61, 38.34], [3.69, 9.72, 38.34], [2.78, 1.61, 37.32], [0.02, 9.72, 37.32], [0.01, 9.72, 35.25], [2.77, 1.61, 35.25], [0.0, 9.74, 33.22], [2.76, 1.67, 33.17], [1.89, 9.69, 32.27], [4.61, 1.59, 32.21], [3.72, 9.68, 31.27], [0.84, 1.67, 31.18], [0.09, 9.55, 29.56]], "largest_force_eV_per_A": 0.064}, "notes_on_the_results": {"warnings": ["LaRhO₃'s bare levels, and so the dipole, are those of its partly filled plane, and may be far from a real surface's. So may the line-up, where the crystals hardly bond.", "The slab of AgScO₂ carries a field, by which its levels are put 0.47 eV lower at the interface than in its middle. The values are less sure for that.", "Alone, the slab of AgScO₂ has states deep in its gap, as a face that isn't fully reconstructed does. Its bare levels, the dipole and the work may therefore be far from a real surface's, and so may the line-up where the crystals hardly bond.", "The joined cell has rearranged, moving an atom of Ag in AgScO₂ by 2.3 Å, and another search could end elsewhere.", "Alone, the slab of AgScO₂ has rearranged, moving an atom of Ag by 1.8 Å, much as in the joined cell. Its bare levels are that slab's, and the work is measured against it."]}, "run_times": ["structure search with the learned potential PET-MAD and D3 (172 atoms): 491 s on 16 vCPUs (AMD EPYC).", "r²SCAN+rVV10 potentials and edges of a bulk crystal in our DFT code, 2 runs (4 to 20 atoms): 5 to 6 s each on 16 vCPUs (AMD EPYC).", "HSE06 band edges of a bulk crystal in our DFT code (20 atoms): 7 s on 60 vCPUs (AMD EPYC).", "HSE06 band edges of a bulk crystal in our DFT code (4 atoms): 9 s on 16 vCPUs (AMD EPYC).", "r²SCAN+rVV10 relaxation of a slab in our DFT code, 3 runs (72 to 172 atoms): 94 to 1,398 s each on 16 vCPUs (AMD EPYC, Intel Xeon).", "r²SCAN+rVV10 single point of a slab in our DFT code, 3 runs (72 to 172 atoms): 40 to 515 s each on 16 vCPUs (AMD EPYC, Intel Xeon)."]}